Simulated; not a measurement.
{"formula": "Fr2NbAtBr5", "space_group": "I4mm", "property": "relaxed structure and formation energy", "method": {"name": "r²SCAN+rVV10", "program": "our DFT code", "known_error": "On compounds with a large volume per atom in our tests, it missed measured formation enthalpies by 0.06 eV per atom and volumes by 1.7% on average."}, "notes": ["A learned potential took the relaxation's first steps, and DFT finished it. No distortion of lower symmetry was looked for, except any that an order of spins or orbitals brings, so the crystal may be unstable against one.", "The values with spin–orbit coupling rest on a further run, with no atom moved and the spins started along c. All the others leave it out. In our tests on six compounds, our DFT code and VASP differed by 0.01 eV per atom on average in the coupling's effect on the formation energy.", "The hull is built from a list of measured and predicted phases of these elements, in the same method. Most of those were relaxed by a learned potential and then loosely by DFT, which in a few left the potential's cell as it was.", "A label such as Br1 counts that element's sites, in the structure's order.", "Our list of phases has no other structure of this formula, so none was compared.", "Nearly all the compounds of At and Fr from which the hull is built are copies of like elements' compounds, so a missing competing phase is likelier than usual.", "Spin–orbit coupling, left out unless a result names it, is strong in At. In our r²SCAN tests it raised four astatides' formation energies by 0.2 eV per At atom, lowered KAtF₄'s by as much, and narrowed the astatides' gaps by up to 0.9 eV.", "Astatine and francium have no stable isotopes, so this crystal is radioactive.", "Without a U, the gap in r²SCAN+rVV10 of a compound with moments on an open d shell can be several times too narrow.", "r²SCAN+rVV10 can choose the wrong magnetic order, or give one to a crystal that really has none."], "caution": "Some of these results are doubtful; see the notes after them.", "values": {"formation_energy_eV_per_atom": -1.445, "energy_above_hull_meV_per_atom": 11, "band_gap_eV": 0.14, "gap_is_direct": true, "least_direct_gap_eV": 0.14, "density_g_per_cm3": 5.66, "volume_Å3_per_atom": 37.43, "magnetic_order": "ferromagnetic", "kind_of_order_is_decided_in_this_method": true, "net_moment_μB_per_formula_unit": 1.0, "formation_energy_with_spin_orbit_eV_per_atom": -1.426, "band_gap_with_spin_orbit_eV": 0.14, "dimensions_of_bonding": 3, "is_polar": true, "nearest_neighbours_Å": {"Nb–Br": 2.58, "Nb–At": 2.91, "Fr–Br": 3.89}, "neighbours": {"Fr": "10 Br (4 at 3.89, 4 at 3.91 and 2 at 3.93 Å) and 2 At at 3.93 Å [FrBr₁₀At₂ cuboctahedron]", "Nb": "5 Br (4 at 2.58 and 1 at 2.61 Å) and 1 At at 2.91 Å [NbBr₅At octahedron]", "At": "1 Nb at 2.91 Å and 4 Fr at 3.93 Å", "Br1": "1 Nb at 2.61 Å and 4 Fr at 3.93 Å", "Br2": "1 Nb at 2.58 Å and 4 Fr (2 at 3.89 and 2 at 3.91 Å)"}, "lowest_mixture_of_other_formulas": [{"formula": "Fr2NbBr6", "space_group": "Fm-3m", "share_of_atoms": 0.833, "formation_energy_eV_per_atom": -1.566, "structure_is_by_analogy": true}, {"formula": "Fr2NbAt6", "space_group": "Fm-3m", "share_of_atoms": 0.167, "formation_energy_eV_per_atom": -0.905, "structure_is_by_analogy": true}], "energy_above_that_mixture_meV_per_atom": 11}, "structure": {"cell": {"a": 7.855, "c": 10.919}, "sites": [["Fr", "4b", 0, 0.5, 0], ["Nb", "2a", 0, 0, 0.2494], ["At", "2a", 0, 0, 0.5161], ["Br", "2a", 0, 0, 0.0107], ["Br", "8c", 0.2323, 0.2323, 0.2517]], "relaxed_in": "r²SCAN+rVV10", "before_relaxation": {"source": "a guess, made by putting other elements into another crystal's structure, with its cell estimated from like compounds, by learned potentials and a fit to DFT's volumes", "space_group": "I4mm", "cell": {"a": 7.866, "c": 11.11}, "sites": [["Fr", "4b", 0, 0.5, 0], ["Nb", "2a", 0, 0, 0.2477], ["At", "2a", 0, 0, 0.5139], ["Br", "2a", 0, 0, 0.0116], ["Br", "8c", 0.2334, 0.2334, 0.2505]]}}, "notes_on_the_results": {"notes": ["The formation energy is relative to bcc Fr (a calculated form, as the solid has never been made), bcc Nb, solid At₂ (a calculated form, as the solid has never been made) and solid Br₂.", "The relaxed crystal is itself among the listed phases, one built by analogy with a form of Cs₂NbIBr₅.", "A distortion to a lower symmetry shifts atoms by up to 0.02 Å, which is averaged out in the structure that is given.", "The band gap is direct, at the zone-boundary point k = (0, 0, 1). Both edges of the gap belong to the majority spin. Here k is in the reciprocal axes of the conventional cell.", "Spin–orbit coupling changes the gap by at most a third, and on average narrows the direct gaps by under a third of the least one, so the bands are taken not to be inverted by it."]}, "run_times": {"relaxation_and_ground_state": ["The learned potential PET-MAD, first guess at the structure, which DFT may not use (9 atoms): 12 s on 4 vCPUs (Intel Xeon).", "Our DFT code, r²SCAN+rVV10 single point, 8 runs (9 atoms): from 19 s (75 k-points, light settings) to 70 s (72 k-points, spin-polarised, light settings) on 4 vCPUs (Intel Xeon), summing to 6.4 min.", "Our DFT code, r²SCAN+rVV10 single point, 8 runs (spin-polarised): from 24 s (9 atoms, 256 k-points, light settings) to 4.1 min (36 atoms, 64 k-points, light settings) on 16 vCPUs (Intel Xeon), summing to 11 min.", "Our DFT code, r²SCAN+rVV10 relaxation, 4 runs (9 atoms, spin-polarised): from 73 s (5×5×5 k-mesh, 2 steps) to 6.8 min (4×4×4 k-mesh, 21 steps) on 16 vCPUs (Intel Xeon), summing to 15 min.", "Our DFT code, r²SCAN+rVV10 single point with band energies, 3 runs (9 atoms, 5×5×5 k-mesh, spin-polarised): from 56 s (bands at 29 k-points) to 91 s (bands at 93 k-points) on 16 vCPUs (Intel Xeon), summing to 3.5 min.", "Our DFT code, r²SCAN+rVV10 single point with band energies (9 atoms, 48 k-points, bands at 12 k-points, spin-polarised): 2.2 min on 4 vCPUs (Intel Xeon).", "Our DFT code, r²SCAN+rVV10+SOC single point with band energies, 2 runs (9 atoms, 48 k-points): 1.9 min (bands at 12 k-points) and 4.1 min (with a search for the band edges over many further k-points) on 16 vCPUs (Intel Xeon).", "Together these used 10 vCPU-hours."]}}